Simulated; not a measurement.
{"title": "Ordered monolayers of R–SH (R = 11-hydroxyundecyl) on bare monoclinic ZrO₂(-111)", "method": "Plane-wave PAW DFT in VASP 6.6.1, at 0 K with no vibrations. rev-vdW-DF2 relaxed the structures, and r²SCAN+rVV10, optB88-vdW and BEEF-vdW are single points on those. The three vdW-DFs use VASP's recommended PAW datasets at 500 eV, and r²SCAN+rVV10 harder ones at 600 eV. The single points have real-space projectors, a dipole correction and on a metal a finer mesh of k-points than the relaxations. Smearing is Gaussian, of 0.15 eV on a metal and otherwise 0.03, and energies are extrapolated to none. At each density, rigid molecules with extended chains were packed from random starts, the learned potential PET-MAD-S with D3 relaxed and varied the best of those, and DFT relaxed the lowest few. The free molecule is the lowest of up to four conformers, with its chain extended. A second search on the potential began from the lowest arrangements of the heads and their protons that it had found with ethyl tails.", "known_errors": "This kind of calculation missed our marks against measured monolayers, each of which was compared at its measured density, or else at the one with the lowest energy per molecule. For 33 layers the change of work function was off by 0.5 to 0.6 eV (69 to 87%, by the functional), mostly too negative, which is about as poor as guessing one value. Only 8 of those were measured from a clean face, and there rev-vdW-DF2 was off by 0.4 eV (56%). The tilts of 22 were off by 23° (109%), mostly too large. The thicknesses of 13 were off by 18%, and the densities of 18 by 19%, both mostly too small. The energies are unchecked. A second, harder search of 55 random layers found a packing over 0.1 eV lower for 3 of them, by up to 0.3 eV (16%). It moved their changes of work function, which depend strongly on the packing, by about 0.14 eV (12%) on average, and by up to 1.6 eV. Finer k-points moved 16 layers' energies by at most 0.02 eV (0.3% on average). The layer is a perfect crystal with at most three molecules in its cell, on a flat face. So small a cell can space the heads unevenly, which overstates a layer's crowding. A real layer has disordered chains, domains and pinholes, and may rebuild the face, as thiolates do on Cu, Ag and Au by binding adatoms. The search started from the stated form of the head, with acidic protons free to move, so another form may be lower. No barrier to forming the layer, or to its falling apart, was calculated. The energies leave out the entropy that a gas loses on binding, and any solvent, so they don't by themselves say which density forms. ", "face": {"name": "bare monoclinic ZrO₂(-111)", "made": "The slab was cut from the bulk crystal, with 3 trilayers, of which the lowest is held. Its back is bare and relaxed. It keeps the lattice constants of r²SCAN+rVV10, and was relaxed again in each layer's own cell."}, "molecule": {"formula": "C₁₁H₂₄OS", "smiles": "SCCCCCCCCCCCO", "R": "11-hydroxyundecyl"}, "equation": "R–SH → RS* + H*", "notation": "* marks what is on the face, and a negative energy is downhill from the clean face and the gas. The H* is on one of the face's anions. A tilt is from the face's normal, and the thickness runs from the clean face's highest atom to each molecule's highest, both other than H, and is averaged over the cell's molecules. The change of work function is that of the vacuum level over the face, against that under the slab. It leaves out band bending.", "layers": [{"molecules_per_nm²": 4.51, "area_per_molecule_Å²": 22.2, "molecules_in_the_cell": 2, "k_points": "3×3", "energy_of_the_equation_per_molecule_eV": {"rev-vdW-DF2": -2.07, "r²SCAN+rVV10": -2.23, "optB88-vdW": -2.52, "BEEF-vdW": -1.32}, "energy_per_area_in_rev-vdW-DF2_eV_per_nm²": -9.3, "change_of_work_function_eV": {"rev-vdW-DF2": 0.05, "r²SCAN+rVV10": 0.09, "optB88-vdW": 0.07, "BEEF-vdW": 0.13}, "tilt_of_each_tail_degrees": [41, 42], "thickness_Å": 13.0, "gauche_bonds_within_the_cell's_tails": 0, "each_molecule's_bonds_to_the_face_Å": ["S–Zr 2.95", "S–Zr 2.61"], "packings_relaxed_with_the_potential": 475, "DFT's_other_packings_above_it_eV_per_molecule": [0.0, 0.3], "notes_on_the_results": {"doubts": ["Protons moved as it relaxed. In each cell the molecules have given 1 to the face, where by the equation they give 2. The values are of the relaxed structure."]}}, {"molecules_per_nm²": 2.25, "area_per_molecule_Å²": 44.3, "molecules_in_the_cell": 1, "k_points": "3×3", "energy_of_the_equation_per_molecule_eV": {"rev-vdW-DF2": -2.35, "r²SCAN+rVV10": -2.58, "optB88-vdW": -2.77, "BEEF-vdW": -1.75}, "energy_per_area_in_rev-vdW-DF2_eV_per_nm²": -5.3, "change_of_work_function_eV": {"rev-vdW-DF2": -1.26, "r²SCAN+rVV10": -1.22, "optB88-vdW": -1.25, "BEEF-vdW": -1.18}, "tilt_of_each_tail_degrees": [67], "thickness_Å": 7.0, "gauche_bonds_within_the_cell's_tails": 0, "each_molecule's_bonds_to_the_face_Å": ["S–Zr 2.65, S–Zr 2.85"], "packings_relaxed_with_the_potential": 221, "DFT's_other_packings_above_it_eV_per_molecule": [0.1, 0.2]}], "between_the_densities": {"molecules_per_nm²_with_the_lowest_energy_per_molecule": {"rev-vdW-DF2": 2.25, "r²SCAN+rVV10": 2.25, "optB88-vdW": 2.25, "BEEF-vdW": 2.25}, "one_density_is_within_0.05_eV_of_the_lowest_in_every_method": true, "energy_of_each_added_molecule_eV": {"from 2.25 to 4.51 per nm²": {"rev-vdW-DF2": -1.8, "r²SCAN+rVV10": -1.9, "optB88-vdW": -2.3, "BEEF-vdW": -0.9}}, "note": "An added molecule's energy is a small difference between two layers, which magnifies their errors several times."}, "structure_of_one_layer": {"molecules_per_nm²": 4.51, "cell_Å": [[6.32, 3.705, 0.0], [-5.65, 3.705, 0.0], [0.0, 0.0, 42.0]], "atoms_Å": ["O -3.97 3.23 1.00 held", "O 5.03 4.15 1.45 held", "O -1.21 4.24 1.54 held", "Zr -2.44 2.35 1.90 held", "O 2.58 4.36 1.93 held", "Zr 3.83 2.60 2.15 held", "Zr 0.66 3.83 2.43 held", "O 1.80 2.03 2.14 held", "Zr 0.59 0.35 2.43 held", "O 0.23 5.85 2.95 held", "O -0.56 2.26 3.15 held", "O -3.38 3.10 3.50 held", "O 3.76 2.94 4.15", "O 1.04 3.90 4.52", "O 0.25 0.31 4.74", "Zr -0.10 5.77 5.06", "O -1.39 4.17 5.29", "Zr -0.27 2.30 5.34", "Zr -3.36 3.56 5.52", "O -2.23 1.72 5.57", "Zr 2.80 3.86 5.78", "O 1.80 1.86 6.11", "O 1.65 5.69 6.30", "O 4.58 3.00 6.65", "O -0.26 2.66 7.40", "O -3.04 3.61 7.72", "O 2.45 3.73 7.89", "Zr 1.49 1.74 8.28", "O 0.27 0.13 8.74", "Zr 2.07 5.70 8.55", "Zr 4.54 3.28 8.63", "O 0.05 5.14 8.70", "Zr -1.27 3.58 8.99", "O -2.22 1.58 9.19", "O -2.36 5.47 9.36", "O 0.47 2.67 9.95", "S -1.76 3.73 11.89", "C -2.97 5.04 12.36", "C -3.12 5.21 13.88", "C -4.00 6.41 14.26", "C -4.11 6.61 15.78", "C -4.92 7.85 16.20", "C -5.00 8.03 17.72", "C -5.78 9.27 18.16", "C -5.84 9.46 19.68", "C -6.62 10.70 20.12", "C -6.57 10.93 21.63", "C -7.32 12.19 22.07", "O -6.63 12.73 23.23", "H -2.61 5.97 11.90", "H -3.94 4.80 11.88", "H -2.12 5.34 14.33", "H -3.53 4.28 14.32", "H -3.60 7.32 13.79", "H -5.01 6.28 13.84", "H -4.55 5.71 16.25", "H -3.09 6.69 16.21", "H -5.94 7.78 15.78", "H -4.47 8.75 15.75", "H -3.97 8.09 18.14", "H -5.46 7.14 18.18", "H -6.81 9.22 17.75", "H -5.33 10.18 17.70", "H -6.29 8.56 20.15", "H -4.81 9.51 20.08", "H -7.66 10.63 19.77", "H -6.20 11.59 19.61", "H -5.52 11.03 21.95", "H -6.97 10.05 22.17", "H -8.36 11.96 22.33", "H -7.31 12.94 21.26", "H -7.20 13.40 23.65", "S 1.92 5.31 11.12", "C 0.48 6.32 11.63", "C 0.37 6.45 13.14", "C -0.51 7.64 13.52", "C -0.60 7.85 15.02", "C -1.40 9.09 15.40", "C -1.49 9.31 16.90", "C -2.27 10.56 17.28", "C -2.36 10.78 18.79", "C -3.13 12.03 19.18", "C -3.19 12.27 20.69", "C -3.99 13.52 21.05", "O -4.05 13.78 22.45", "H 0.61 7.32 11.17", "H -0.44 5.87 11.21", "H 1.38 6.60 13.56", "H -0.01 5.51 13.57", "H -0.10 8.55 13.04", "H -1.52 7.52 13.10", "H -1.03 6.95 15.50", "H 0.43 7.94 15.44", "H -2.42 9.00 14.97", "H -0.95 9.97 14.91", "H -0.47 9.37 17.32", "H -1.95 8.42 17.38", "H -3.29 10.50 16.86", "H -1.81 11.44 16.81", "H -2.83 9.89 19.26", "H -1.33 10.83 19.21", "H -4.15 11.97 18.77", "H -2.67 12.91 18.69", "H -2.17 12.36 21.11", "H -3.65 11.39 21.19", "H -5.01 13.45 20.62", "H -3.51 14.40 20.57", "H -4.88 13.39 22.81", "H -2.71 2.71 11.78", "H 0.98 3.33 10.49"]}, "run_times": ["rev-vdW-DF2 relaxation of a molecule in VASP, with the learned potential PET-MAD-S choosing the steps, 4 runs (37 atoms): 345 to 493 s each on 32 vCPUs (AMD EPYC, Intel Xeon).", "single points of a molecule in VASP, in rev-vdW-DF2, optB88-vdW, BEEF-vdW (37 atoms): 361 s on 32 vCPUs (AMD EPYC).", "single points of a molecule in VASP, in r²SCAN+rVV10 (37 atoms): 386 s on 32 vCPUs (Intel Xeon).", "search over packings with the learned potential PET-MAD-S and D3, 6 runs (54 to 110 atoms): 381 to 1,294 s each on 32 vCPUs (AMD EPYC).", "rev-vdW-DF2 relaxation in VASP, with the learned potential PET-MAD-S choosing the steps, 6 runs (73 to 110 atoms): 706 to 2,553 s each on 32 vCPUs (AMD EPYC).", "rev-vdW-DF2 relaxation in VASP, with the learned potential PET-MAD-S choosing the steps, 3 runs (36 atoms): 517 to 961 s each on 16 vCPUs (AMD EPYC, Intel Xeon).", "single points in VASP, in rev-vdW-DF2, optB88-vdW, BEEF-vdW, 2 runs (73 to 110 atoms): 581 to 805 s each on 32 vCPUs (AMD EPYC, Intel Xeon).", "single points in VASP, in r²SCAN+rVV10, 3 runs (36 to 110 atoms): 654 to 1,181 s each on 32 vCPUs (AMD EPYC).", "single points in VASP, in rev-vdW-DF2, with spin, 2 runs (73 to 110 atoms): 364 to 996 s each on 32 vCPUs (AMD EPYC, Intel Xeon).", "single points in VASP, in rev-vdW-DF2, optB88-vdW, BEEF-vdW (36 atoms): 1,138 s on 16 vCPUs (AMD EPYC).", "search over packings with the learned potential PET-MAD-S and D3, 6 runs (45 to 73 atoms): 152 to 438 s each on 16 vCPUs (AMD EPYC, Intel Xeon)."]}